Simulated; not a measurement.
{"material": "amorphous Ge₂₀S₈₀", "family": "chalcogenide glasses", "design": {"Ge": 20, "As": 0, "Sb": 0, "Si": 0, "Ga": 0, "chalcogens": {"S": 100}}, "nominal_atomic_percent": {"Ge": 20, "S": 80.0}, "method": "One small cell of this glass, which a learned potential quenched from the melt. r²SCAN-D3 in the DFT code relaxed the atoms without spin, in a cell whose volume the potential had set, and HSE06 was run on the result. A gap lies between a cell's highest filled and lowest empty levels at Γ. The gap without tail states leaves about four orbitals per hundred atoms out of each band. The formation energy is from the elements' crystals, with no correction. The quench is many orders of magnitude faster than any real melt's, and the glass has no hydrogen or pores, so a deposited film may be denser or lighter. This composition may crystallise or unmix when it is really melted. In tests r²SCAN-D3 lowered the potential's resting cells by 20 to 75 meV/atom, so the potential's structures are approximate.", "check_against_measurements": "None of these values has been checked against measurements.", "atoms_in_the_cell": {"Ge": 16, "S": 64}, "shows_crystalline_order": false, "formation_energy_ev_per_atom": -0.139, "r2scan_gap_ev": 2.23, "r2scan_gap_without_tail_states_ev": 2.632, "hse06_gap_ev": 2.973, "hse06_gap_without_tail_states_ev": 3.399, "relaxation": {"converged": true, "steps": 35, "energy_change_ev": -2.766, "largest_force_left_ev_per_angstrom": 0.045}, "structure_from_the_learned_potential": {"cubic_cell_side_angstrom": 13.32, "positions_angstrom": {"Ge": [[12.86, 1.452, 2.135], [7.81, 1.548, 10.225], [7.317, 9.525, 8.929], [6.915, 1.31, 7.074], [3.518, 6.211, 11.498], [13.012, 4.721, 2.745], [2.623, 5.908, 1.233], [1.691, 12.359, 0.326], [11.669, 4.398, 8.803], [1.19, 3.908, 8.507], [9.697, 8.141, 9.73], [6.456, 1.222, 3.79], [1.483, 10.632, 3.475], [12.827, 12.39, 4.574], [4.262, 5.276, 8.781], [10.291, 7.814, 13.143]], "S": [[9.406, 10.293, 9.208], [9.557, 0.387, 12.697], [3.666, 3.913, 1.217], [2.702, 9.087, 6.023], [11.624, 13.055, 2.806], [1.579, 5.985, 12.589], [4.499, 4.313, 10.791], [11.229, 7.584, 3.039], [12.007, 13.289, 6.442], [9.095, 1.856, 7.309], [3.95, 12.244, 0.071], [7.902, 7.24, 1.831], [9.841, 4.124, 11.526], [1.679, 12.756, 4.147], [12.513, 0.086, 11.635], [7.544, 7.768, 10.313], [4.006, 7.684, 1.212], [10.738, 12.35, 11.661], [1.388, 6.149, 3.062], [11.239, 3.018, 10.534], [8.811, 6.21, 0.28], [11.293, 7.611, 11.168], [6.77, 12.481, 6.433], [5.95, 11.234, 9.415], [1.441, 2.387, 10.163], [9.782, 5.282, 8.005], [6.17, 5.779, 7.681], [7.967, 3.751, 10.762], [5.45, 4.337, 2.18], [7.578, 9.149, 1.168], [7.096, 8.868, 6.775], [3.02, 4.169, 7.28], [3.573, 10.673, 7.01], [4.327, 10.284, 10.243], [5.006, 7.36, 12.74], [3.269, 7.146, 9.496], [12.782, 3.236, 7.255], [7.5, 12.682, 4.504], [0.103, 5.667, 9.398], [9.208, 9.765, 0.039], [11.382, 2.625, 0.906], [5.919, 1.548, 9.038], [4.599, 12.184, 2.013], [7.642, 0.172, 11.983], [3.184, 9.287, 4.045], [7.955, 2.214, 2.43], [12.085, 7.769, 1.184], [5.948, 2.565, 5.515], [2.773, 10.386, 8.905], [6.789, 3.225, 1.085], [0.11, 2.81, 3.828], [0.698, 12.014, 11.633], [1.428, 1.152, 0.987], [2.564, 0.94, 9.233], [12.895, 10.168, 4.566], [12.552, 4.299, 0.575], [0.077, 12.716, 7.852], [10.356, 7.237, 7.761], [1.062, 10.451, 1.299], [1.759, 0.55, 7.436], [5.531, 7.537, 6.829], [4.51, 0.806, 2.723], [11.09, 5.608, 3.557], [9.42, 0.623, 8.943]]}}, "structure_relaxed_by_dft": {"cubic_cell_side_angstrom": 13.32, "positions_angstrom": {"Ge": [[12.656, 1.728, 1.854], [7.939, 0.992, 9.467], [6.755, 9.132, 9.725], [6.985, 0.212, 6.401], [4.051, 5.263, 11.997], [12.985, 4.988, 2.638], [2.993, 5.511, 1.87], [1.525, 12.63, 13.123], [11.619, 4.801, 8.966], [1.077, 4.235, 8.688], [9.487, 8.395, 10.235], [6.512, 0.607, 3.153], [1.697, 11.215, 3.248], [12.901, 12.801, 4.366], [4.412, 4.976, 9.079], [10.163, 8.348, 0.397]], "S": [[8.58, 10.41, 9.951], [9.449, 0.519, 12.578], [4.032, 4.068, 3.276], [3.214, 9.65, 5.81], [11.502, 0.049, 2.708], [2.364, 4.576, 13.256], [4.953, 3.623, 10.792], [11.521, 7.821, 3.516], [12.222, 0.31, 6.317], [9.01, 1.162, 6.582], [3.697, 12.992, 12.476], [7.739, 7.698, 2.335], [8.98, 3.847, 10.913], [1.688, 0.037, 3.882], [12.223, 13.217, 10.967], [7.615, 7.28, 10.663], [4.245, 7.258, 1.258], [10.759, 12.345, 12.291], [1.3, 6.46, 2.955], [10.956, 3.397, 10.632], [8.826, 6.632, 0.924], [11.114, 8.11, 11.711], [7.098, 11.528, 5.381], [5.105, 10.135, 10.857], [1.274, 2.727, 10.332], [9.888, 5.916, 8.087], [6.106, 5.504, 7.721], [8.023, 3.228, 9.203], [5.998, 4.594, 3.015], [7.118, 9.271, 1.214], [6.615, 8.768, 7.504], [2.933, 4.393, 7.505], [4.115, 11.263, 6.857], [3.421, 9.752, 9.739], [5.543, 6.254, 0.006], [3.497, 6.604, 10.289], [12.694, 3.597, 7.41], [7.947, 12.272, 3.656], [0.072, 5.981, 9.665], [8.945, 10.2, 0.84], [11.11, 3.097, 0.966], [6.089, 0.225, 8.432], [4.757, 12.13, 0.67], [7.677, 0.188, 11.53], [3.515, 10.024, 3.845], [7.905, 2.016, 2.124], [12.048, 8.335, 1.605], [5.759, 1.494, 5.061], [3.006, 11.378, 8.55], [6.694, 3.522, 1.396], [0.309, 3.003, 3.433], [0.418, 11.928, 11.241], [1.016, 1.376, 0.412], [2.478, 1.318, 9.384], [13.189, 10.594, 4.378], [12.404, 4.621, 0.485], [0.373, 12.821, 7.473], [10.471, 7.863, 8.275], [1.349, 10.818, 1.073], [1.908, 0.957, 7.484], [5.264, 7.291, 7.074], [4.519, 0.075, 2.294], [11.164, 5.783, 3.659], [9.653, 0.176, 8.277]]}}, "run_times": ["a learned potential's quench at 0.5 K/ps in LAMMPS, 4 melts to a run, 4 runs (400 atoms): 4,743 to 6,612 s each on 4 vCPUs (AMD EPYC, Intel Xeon).", "a learned potential's quench of 6 small cells in LAMMPS (80 atoms): 203 s on 4 vCPUs (Intel Xeon).", "r²SCAN-D3 relaxation, 6 runs (80 atoms): 106 to 481 s each on 16 vCPUs (AMD EPYC, Intel Xeon).", "r²SCAN-D3 single point, 6 runs (80 atoms): 7 to 10 s each on 16 vCPUs (AMD EPYC, Intel Xeon).", "HSE06 single point, 6 runs (80 atoms): 22 to 48 s each on 16 vCPUs (AMD EPYC, Intel Xeon)."]}